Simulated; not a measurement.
{"series": "Adsorption of Pt(MeCp)Me3 on the hydroxylated (100) faces of Si and Ge", "what_changes": "the share of Ge", "about": "These values are gathered from the members' own records, and the series may have further members that aren't given here. A pair of members is compared in the methods that have both. The methods disagree on it if two put it in opposite orders, each by more than any stated margin, and it's otherwise too close to tell if one is within that margin. Signs are counted likewise. A percentage is null where the mean size is within the margin. Agreement between methods doesn't show that they're right.", "quantities": [{"quantity": "adsorption energy, in eV", "methods_and_checks": ["Plane-wave PAW DFT, with one adsorbate in a periodic slab's cell. A learned potential proposed the poses, r²SCAN+rVV10 relaxed the best, and the other functionals took its lowest structure, which they relaxed again on metals and left as it was elsewhere, so another form may be lower in them. Each value is for the lowest structure found in which the adsorbate stays whole, counted from the clean slab and the free adsorbate, and is negative for binding. A member that reacted in every start, or in effect in its lowest structure, is missing. Reactions weren't searched for and no barrier was calculated, so a member with no remark on a lower product may be only metastable too. Members can also differ in their cell, as each one's coverage shows, and unlike surfaces in their slab's thickness and in how fully they're ended."], "members": [{"member": "Si(100)-(2×1), with one OH and one H on each dimer, and every OH on the same side of the row", "note": "0.8 per nm²; no bond to the surface; counted from a metastable form of the clean slab; its class is unchecked against measurements", "r²SCAN+rVV10": -0.66, "rev-vdW-DF2": -0.58, "RPBE-D3": -0.62, "HSE06-D3": -0.72, "ωB97M-V": -0.72}, {"member": "Si₀.₅Ge₀.₅(100), with OH on each dimer's Si and H on its Ge, on alternate sides of the row", "note": "0.8 per nm²; no bond to the surface; its class is unchecked against measurements", "r²SCAN+rVV10": -0.78, "rev-vdW-DF2": -0.68, "RPBE-D3": -0.76, "HSE06-D3": -0.84, "ωB97M-V": -0.83}, {"member": "Ge(100)-(2×1), with one OH and one H on each dimer, and every OH on the same side of the row", "note": "0.8 per nm²; no bond to the surface; its class is unchecked against measurements", "r²SCAN+rVV10": -0.7, "rev-vdW-DF2": -0.62, "RPBE-D3": -0.64, "HSE06-D3": -0.74, "ωB97M-V": -0.72}], "agreement": {"margin": 0.05, "all methods": {"on_each_member's_sign": {"agree": 3, "disagree": 0}, "on_each_pair's_order": {"agree": 2, "disagree": 0, "too_close_to_tell": 1}}, "rev-vdW-DF2 against r²SCAN+rVV10": {"on_each_member's_sign": {"agree": 3, "disagree": 0}, "on_each_pair's_order": {"agree": 2, "disagree": 0, "too_close_to_tell": 1}, "mean_difference": 0.0867, "mean_absolute_difference_as_percent_of_the_mean_size": 12.1, "mean_absolute_difference_in_changes_between_members_as_percent_of_their_mean_size": 16.7}, "RPBE-D3 against r²SCAN+rVV10": {"on_each_member's_sign": {"agree": 3, "disagree": 0}, "on_each_pair's_order": {"agree": 2, "disagree": 0, "too_close_to_tell": 1}, "mean_difference": 0.04, "mean_absolute_difference_as_percent_of_the_mean_size": 5.6, "mean_absolute_difference_in_changes_between_members_as_percent_of_their_mean_size": 33.3}, "HSE06-D3 against r²SCAN+rVV10": {"on_each_member's_sign": {"agree": 3, "disagree": 0}, "on_each_pair's_order": {"agree": 2, "disagree": 0, "too_close_to_tell": 1}, "mean_difference": -0.0533, "mean_absolute_difference_as_percent_of_the_mean_size": 7.5, "mean_absolute_difference_in_changes_between_members_as_percent_of_their_mean_size": 16.7}, "ωB97M-V against r²SCAN+rVV10": {"on_each_member's_sign": {"agree": 3, "disagree": 0}, "on_each_pair's_order": {"agree": 2, "disagree": 0, "too_close_to_tell": 1}, "mean_difference": -0.0433, "mean_absolute_difference_as_percent_of_the_mean_size": 6.1, "mean_absolute_difference_in_changes_between_members_as_percent_of_their_mean_size": 33.3}}}]}